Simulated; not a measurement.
{"series": "Wet etching by F⁻, with 2 further water molecules: Si–SiH₃, with H or SiH₃ on the centre", "what_changes": "the number of SiH₃ groups on the centre", "about": "These values are gathered from the members' own records, and the series may have further members that aren't given here. A pair of members is compared in the methods that have both. The methods disagree on it if two put it in opposite orders, each by more than any stated margin, and it's otherwise too close to tell if one is within that margin. Signs are counted likewise. A percentage is null where the mean size is within the margin. Agreement between methods doesn't show that they're right.", "quantities": [{"quantity": "the free-energy barrier at 25 °C, in kJ/mol, as the largest rise from the separate reactants, their complex or an intermediate", "methods_and_checks": ["Each cluster is a free molecule, whose name gives the bond that breaks after a dash, or as atoms 1 and 2 of its SMILES, and one step's rate isn't a film's etch rate. The functionals' values are def2-TZVPD single points by PySCF 2.15.1, in SMD water unless another continuum is named, on B3LYP-D4's structures, which a learned potential proposed, and with B3LYP-D4's vibrations. Any CCSD(T) is Psi4 1.11's DLPNO, with MP2's correction to the basis limit and ωB97M-V's solvation. The separate reactants are the cluster alone, and the etchant with its waters, each at 1 mol/L but for water, which is pure. Every method's barrier is along the path whose top is the lowest found by ωB97M-V, though it may start from a minimum beside that path, and every method's highest free energy is on that same path, which needn't be the lowest by the other methods. These calculations missed their check against measurements. ωB97M-V's barriers are 13 kJ/mol (17%) off on average for molecules in water, and order 49 of 53 clearly different pairs rightly, but its differences are about as far off as the measured ones are large. Against films' etch rates it's 27 kJ/mol (30%) off for Si, Ge and their compounds, and 44 (54%) too low for metals' oxides. It orders only 24 of 35 clear pairs of films rightly, and wrongly makes nitride faster than silica in dilute HF, and Ge slower than Si in H₂O₂."], "members": [{"member": "SiH₃–SiH₃", "note": "Associative. Its record lists a doubt.", "ωB97M-V": 71.1, "PBE0-D3(BJ)": 83.6, "r²SCAN-D4": 79.5, "LC-ωPBE-D3(BJ)": 97.7, "CCSD(T)": 75.7, "ωB97M-V in C-PCM": 68.0}, {"member": "SiH₂(SiH₃)–SiH₃", "note": "Associative. Its record lists a doubt.", "ωB97M-V": 80.7, "PBE0-D3(BJ)": 94.9, "r²SCAN-D4": 90.2, "LC-ωPBE-D3(BJ)": 106.6, "CCSD(T)": 91.3, "ωB97M-V in C-PCM": 77.7}, {"member": "SiH(SiH₃)₂–SiH₃", "note": "Associative.", "ωB97M-V": 94.4, "PBE0-D3(BJ)": 108.6, "r²SCAN-D4": 104.4, "LC-ωPBE-D3(BJ)": 118.7, "CCSD(T)": 107.7, "ωB97M-V in C-PCM": 91.5}], "agreement": {"margin": 4.0, "all methods": {"on_each_member's_sign": {"agree": 3, "disagree": 0}, "on_each_pair's_order": {"agree": 3, "disagree": 0}}, "PBE0-D3(BJ) against ωB97M-V": {"on_each_member's_sign": {"agree": 3, "disagree": 0}, "on_each_pair's_order": {"agree": 3, "disagree": 0}, "mean_difference": 13.6, "mean_absolute_difference_as_percent_of_the_mean_size": 16.6, "mean_absolute_difference_in_changes_between_members_as_percent_of_their_mean_size": 7.3}, "r²SCAN-D4 against ωB97M-V": {"on_each_member's_sign": {"agree": 3, "disagree": 0}, "on_each_pair's_order": {"agree": 3, "disagree": 0}, "mean_difference": 9.3, "mean_absolute_difference_as_percent_of_the_mean_size": 11.3, "mean_absolute_difference_in_changes_between_members_as_percent_of_their_mean_size": 6.9}, "LC-ωPBE-D3(BJ) against ωB97M-V": {"on_each_member's_sign": {"agree": 3, "disagree": 0}, "on_each_pair's_order": {"agree": 3, "disagree": 0}, "mean_difference": 25.6, "mean_absolute_difference_as_percent_of_the_mean_size": 31.2, "mean_absolute_difference_in_changes_between_members_as_percent_of_their_mean_size": 9.9}, "CCSD(T) against ωB97M-V": {"on_each_member's_sign": {"agree": 3, "disagree": 0}, "on_each_pair's_order": {"agree": 3, "disagree": 0}, "mean_difference": 9.5, "mean_absolute_difference_as_percent_of_the_mean_size": 11.6, "mean_absolute_difference_in_changes_between_members_as_percent_of_their_mean_size": 37.3}, "ωB97M-V in C-PCM against ωB97M-V": {"on_each_member's_sign": {"agree": 3, "disagree": 0}, "on_each_pair's_order": {"agree": 3, "disagree": 0}, "mean_difference": -3.0, "mean_absolute_difference_as_percent_of_the_mean_size": 3.7, "mean_absolute_difference_in_changes_between_members_as_percent_of_their_mean_size": 0.9}}}, {"quantity": "the path's highest free energy above the separate reactants at 25 °C, in kJ/mol", "methods_and_checks": ["Each cluster is a free molecule, whose name gives the bond that breaks after a dash, or as atoms 1 and 2 of its SMILES, and one step's rate isn't a film's etch rate. The functionals' values are def2-TZVPD single points by PySCF 2.15.1, in SMD water unless another continuum is named, on B3LYP-D4's structures, which a learned potential proposed, and with B3LYP-D4's vibrations. Any CCSD(T) is Psi4 1.11's DLPNO, with MP2's correction to the basis limit and ωB97M-V's solvation. The separate reactants are the cluster alone, and the etchant with its waters, each at 1 mol/L but for water, which is pure. Every method's barrier is along the path whose top is the lowest found by ωB97M-V, though it may start from a minimum beside that path, and every method's highest free energy is on that same path, which needn't be the lowest by the other methods. These calculations missed their check against measurements. ωB97M-V's barriers are 13 kJ/mol (17%) off on average for molecules in water, and order 49 of 53 clearly different pairs rightly, but its differences are about as far off as the measured ones are large. Against films' etch rates it's 27 kJ/mol (30%) off for Si, Ge and their compounds, and 44 (54%) too low for metals' oxides. It orders only 24 of 35 clear pairs of films rightly, and wrongly makes nitride faster than silica in dilute HF, and Ge slower than Si in H₂O₂."], "members": [{"member": "SiH₃–SiH₃", "ωB97M-V": 71.1, "PBE0-D3(BJ)": 83.6, "r²SCAN-D4": 79.5, "LC-ωPBE-D3(BJ)": 97.7, "CCSD(T)": 75.7, "ωB97M-V in C-PCM": 68.0}, {"member": "SiH₂(SiH₃)–SiH₃", "ωB97M-V": 80.7, "PBE0-D3(BJ)": 94.9, "r²SCAN-D4": 90.2, "LC-ωPBE-D3(BJ)": 106.6, "CCSD(T)": 91.3, "ωB97M-V in C-PCM": 77.7}, {"member": "SiH(SiH₃)₂–SiH₃", "ωB97M-V": 94.4, "PBE0-D3(BJ)": 108.6, "r²SCAN-D4": 104.4, "LC-ωPBE-D3(BJ)": 118.7, "CCSD(T)": 107.7, "ωB97M-V in C-PCM": 91.5}], "agreement": {"margin": 4.0, "all methods": {"on_each_member's_sign": {"agree": 3, "disagree": 0}, "on_each_pair's_order": {"agree": 3, "disagree": 0}}, "PBE0-D3(BJ) against ωB97M-V": {"on_each_member's_sign": {"agree": 3, "disagree": 0}, "on_each_pair's_order": {"agree": 3, "disagree": 0}, "mean_difference": 13.6, "mean_absolute_difference_as_percent_of_the_mean_size": 16.6, "mean_absolute_difference_in_changes_between_members_as_percent_of_their_mean_size": 7.3}, "r²SCAN-D4 against ωB97M-V": {"on_each_member's_sign": {"agree": 3, "disagree": 0}, "on_each_pair's_order": {"agree": 3, "disagree": 0}, "mean_difference": 9.3, "mean_absolute_difference_as_percent_of_the_mean_size": 11.3, "mean_absolute_difference_in_changes_between_members_as_percent_of_their_mean_size": 6.9}, "LC-ωPBE-D3(BJ) against ωB97M-V": {"on_each_member's_sign": {"agree": 3, "disagree": 0}, "on_each_pair's_order": {"agree": 3, "disagree": 0}, "mean_difference": 25.6, "mean_absolute_difference_as_percent_of_the_mean_size": 31.2, "mean_absolute_difference_in_changes_between_members_as_percent_of_their_mean_size": 9.9}, "CCSD(T) against ωB97M-V": {"on_each_member's_sign": {"agree": 3, "disagree": 0}, "on_each_pair's_order": {"agree": 3, "disagree": 0}, "mean_difference": 9.5, "mean_absolute_difference_as_percent_of_the_mean_size": 11.6, "mean_absolute_difference_in_changes_between_members_as_percent_of_their_mean_size": 37.3}, "ωB97M-V in C-PCM against ωB97M-V": {"on_each_member's_sign": {"agree": 3, "disagree": 0}, "on_each_pair's_order": {"agree": 3, "disagree": 0}, "mean_difference": -3.0, "mean_absolute_difference_as_percent_of_the_mean_size": 3.7, "mean_absolute_difference_in_changes_between_members_as_percent_of_their_mean_size": 0.9}}}]}